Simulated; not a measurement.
{"formula": "LiRu3O8", "space_group": "P2_1/c", "property": "magnetic ground state among collinear orders", "method": {"name": "r²SCAN", "program": "dft", "known_error": "On insulators without a U in our tests, it told rightly whether a magnet has a net moment or is an antiferromagnet in 124 of 135, missed measured ordered moments by 0.4 μB on average, and gave an order to 9 of 22 that really have none. Its competing phases and elements may have used any of our builds. Put on one zero, their energies agreed within 0.13 meV per atom in nine of ten, but about one magnetic run in fifty ended in another state."}, "notes": ["The moments are spins alone, and a site's is that within a sphere whose radius is about 0.4 of its atom's shortest bond. That holds only a third to three quarters of a 4d or 5d ion's spin.", "A label such as Ru1 counts that element's sites, in the structure's order."], "caution": "Some of these results are doubtful; see the notes after them.", "structure": {"cell": {"a": 5.505, "b": 4.58, "c": 10.088, "beta": 95.94}, "sites": [["Li", "2a", 0, 0, 0], ["Ru", "2d", 0.5, 0, 0.5], ["Ru", "4e", 0.2383, 0.0056, 0.7554], ["O", "4e", 0.0104, 0.2107, 0.1797], ["O", "4e", 0.2391, 0.6733, 0.0833], ["O", "4e", 0.2854, 0.2109, 0.9166], ["O", "4e", 0.487, 0.7087, 0.8293]], "relaxed_in": "r²SCAN", "starting_structure": "a guess, made by putting other elements into another crystal's structure, and relaxing or resizing it with learned potentials"}, "values": {"magnetic_order": "antiferromagnetic", "kind_of_order_is_decided_in_this_method": true, "net_moment_μB_per_formula_unit": 0.0, "site_moments_μB": {"Ru1": [1.18, -1.18], "Ru2": [1.12, -1.12], "O1": [0.13, -0.13], "O3": [0.14, -0.14]}, "list_of_orders": [{"order": "the ground state's order (spins opposed in all of the Ru1–Ru2 pairs at 3.08 Å, all of the Ru2–Ru2 pairs at 3.50 Å, all of the Ru1–Ru2 pairs at 3.55 Å, none of the Ru2–Ru2 pairs at 3.68 Å and none at 5.41 Å)", "energy_meV_per_magnetic_atom": -71}, {"order": "spins opposed in all of the Ru1–Ru2 pairs at 3.08 Å, none of the Ru2–Ru2 pairs at 3.50 Å, all of the Ru1–Ru2 pairs at 3.55 Å, none of the Ru2–Ru2 pairs at 3.68 Å and none at 5.41 Å", "energy_meV_per_magnetic_atom": 0}, {"order": "spins opposed in none of the Ru1–Ru2 pairs at 3.08 Å, all of the Ru2–Ru2 pairs at 3.50 Å, all of the Ru1–Ru2 pairs at 3.55 Å, all of the Ru2–Ru2 pairs at 3.68 Å and none at 5.41 Å (0.4 to 1.1 μB on Ru)", "energy_meV_per_magnetic_atom": 8.5}]}, "ground_state": {"method": "r²SCAN", "program": "dft", "energy_above_hull_meV_per_atom": 0}, "notes_on_the_results": {"notes": ["By their coarse meshes of k-points, the list's energies can be several meV off.", "Spins are opposed in all of the Ru1–Ru2 pairs at 3.08 Å and in all of the Ru2–Ru2 pairs at 3.48 Å. The spins form alternating (100) layers, 1.4 to 2.6 Å apart.", "This is the lowest state found from 19 collinear starts. The list's distances and energies, per Ru, are from rougher runs with fewer k-points, on the structure relaxed from parallel spins. With the two compared states relaxed and with the full k-points, this state lies 77 meV per Ru below the state that parallel spins led to. Some spins of a parallel start turned over by themselves, so there is no relaxed parallel state to compare with. The list leaves out further states, from +14.3 up. In the list, the states at 0 and +8.5 are metals.", "Without a U, the gap in r²SCAN of a compound with moments on an open d shell can be several times too narrow.", "The ground state leaves out spin–orbit coupling, which is strong on Ru, and can change or remove the moments, and with them the order and any gap."]}}